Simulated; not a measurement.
{"material": "R-3m Ba₂PCl(10-14) on P31c Si₃N₄(10-10)", "family": "junctions of semiconductors and insulators", "design": {"substrate": "Si3N4 P31c", "film": "Ba2PCl", "fit": 1}, "method": "One abrupt interface between two stoichiometric slabs in vacuum, at 0 K, with the film strained to the substrate. Indices are on the axes of each space group's standard setting. Each crystal was relaxed beforehand in r²SCAN+rVV10 in VASP. The learned potential PET-MAD ranked its faces and endings, and with D3 chose the arrangement, and but for magnetic metals and some other magnets set the film's thinning and inner displacements and each slab's far face, which DFT holds as they are. r²SCAN+rVV10 in our DFT code (PAW, 480 eV, dipole correction) relaxed up to 6 Å on each side of the interface, and the same atoms of each slab alone, for up to three pairs of endings. The values are those of the pair with the highest work of separation less the cost of its two cuts, which is the potential's less what the bare slabs gain in DFT. Band edges are those of the unstrained bulk crystals in HSE06, plus any spin–orbit shift from r²SCAN in VASP, lined up by the atoms' potentials in each slab's middle, and followed to the interface along any field there.", "check_against_measurements": {"summary": "The valence offsets were compared with published measurements on 103 pairs, whatever face was measured, and the conduction offsets on 40, many of them derived from measured gaps. They were 0.91 and 0.93 eV off (root mean square). Half of the valence offsets were within 0.38 eV, but 19 missed by over 1 eV, and the worst by 3.9 eV. Sorted afterwards, those with a face that is said to be made neutral by a partly filled plane, or with a warning of a field, did no better than predicting no change, and those with a gap of over 6 eV were about 1.2 eV off. The work and the dipole are unchecked. About a fifth of the library was added after this comparison: most of its magnets, ordered alloys and semimetals, every crystal of over 24 atoms, and those with Pr, Nd or a noble gas.", "properties": {"valence offset": {"bar": "missed, with a mean error in a change of 0.92 eV, against a bar of 0.35 and 1.76 for predicting no change", "least_change_taken_as_resolved": "0.95 eV"}, "conduction offset": {"bar": "missed, with a mean error in a change of 0.70 eV, against a bar of 0.35 and 1.42 for predicting no change", "least_change_taken_as_resolved": "0.95 eV"}}}, "known_limit": "Our DFT code often warns that a k-mesh, which is shifted off Γ, lacks the crystal's symmetry. For 107 bulk crystals with that warning, the HSE06 gaps were within 0.1 eV of VASP's. Its effect on the slabs is untested.", "warnings": ["Only those faces of Si₃N₄ that have small cells were tried, so it may have one of lower energy.", "Nothing tests how far the two crystals would react in time, or whether this interface could be grown. Other faces, endings or oxygen contents can give very different values."], "caution": "Some of these results are doubtful; see the notes after them.", "substrate": {"formula": "Si3N4", "space_group": "P31c", "lattice_lengths_A": [7.744, 7.744, 5.614], "face": "(10-10)", "cells_in_the_ending": 1, "outer_planes_before_relaxing": "Si, SiN at 0.7 Å, N₄ at 1.2 Å, Si at 1.7 Å (the cut goes through a plane of Si₂, and leaves it partly filled, with Si)", "on_the_relaxed_bare_face": "each element's outermost atom lies at a depth of 0.0 Å for Si and 0.1 Å for N", "hse06_gap_eV": 6.14, "r2scan_rvv10_gap_without_spin_orbit_coupling_eV": 5.31, "spin_orbit_coupling_included": false, "bare_ionisation_energy_eV": 6.66, "bare_electron_affinity_eV": 0.52}, "film": {"formula": "Ba2PCl", "space_group": "R-3m", "lattice_lengths_A": [4.645, 4.645, 22.327], "face": "(10-14)", "cells_in_the_ending": 1, "outer_planes_before_relaxing": "Ba₂PCl, Ba₂PCl at 3.4 Å", "on_the_relaxed_bare_face": "each element's outermost atom lies at a depth of 0.0 Å for Ba, 0.1 Å for Cl and 0.1 Å for P", "note": "The lattice lengths are the unstrained crystal's, and the bare levels the strained film's.", "hse06_gap_eV": 1.82, "r2scan_rvv10_gap_without_spin_orbit_coupling_eV": 1.33, "spin_orbit_coupling_included": true, "bare_ionisation_energy_eV": 3.67, "bare_electron_affinity_eV": 1.86}, "fit": "3 cells of Ba₂PCl(10-14) on 3 of Si₃N₄(10-10), with [20-2-1] along [1-213], in 130.4 Å² and 336 atoms; the film is strained by +4.5% and −2.3% in the plane and −0.2% along its normal", "values": {"valence_offset_eV": 1.61, "conduction_offset_eV": -2.72, "work_of_separation_J_per_m2": 2.01, "shortest_distance_across_A": 2.11, "interface_dipole_eV": -1.39, "alignment": "straddling (type I), with the lower conduction edge in Ba₂PCl and the higher valence edge in Ba₂PCl"}, "standard_errors": {}, "definitions": {"valence_offset_eV": "The film's valence edge less the substrate's.", "conduction_offset_eV": "The film's conduction edge less the substrate's.", "work_of_separation_J_per_m2": "The energy to part the interface into two relaxed slabs, with the film still strained.", "shortest_distance_across_A": "The shortest distance between an atom of the substrate and one of the film.", "interface_dipole_eV": "How far joining raises the film's levels against the substrate's, from where a common vacuum level puts them."}, "search": ["the learned potential PET-MAD, with D3's dispersion, relaxed 32 placings of 2 pairs of endings, and has a work of separation of 2.08 J/m² for this one", "Si₃N₄ ends, before relaxing and in one cell of its face, in Si, SiN at 0.7 Å, N₄ at 1.2 Å, Si at 1.7 Å (the cut goes through a plane of Si₂, and leaves it partly filled, with Si)", "Ba₂PCl ends, before relaxing and in one cell of its face, in Ba₂PCl, Ba₂PCl at 3.4 Å"], "other_endings": ["in the same DFT with Si₃N₄ ending in N₂, Si₂N at 0.5 Å, Si at 1.1 Å, Si at 1.7 Å (the cut goes through a plane of N₄, and leaves it partly filled, with N₂), which ranks 1.15 J/m² behind: valence offset +1.55 eV, conduction offset −2.78 eV, dipole −3.22 eV and work of separation 1.09 J/m², with a bare ionisation energy of 8.44 eV for Si₃N₄ and P–N nearest across (its joined cell's furthest atom, of Cl, moved 1.07 Å; less sure, for next to no gap in the joined cell and a rearranged bare slab)"], "bonding": "shortest distance across 2.11 Å (Cl–Si, the film's atom first); contacts within 1.17 times their covalent radii and 0.7 Å of both atoms' shortest: Cl–Si 0.8 per nm² at 2.11 Å, P–Si 2.3 per nm² at 2.12–2.18 Å, Ba–N 13.8 per nm² at 2.74–3.34 Å, Ba–Si 3.8 per nm² at 3.23–3.66 Å", "structure": {"cell_A": [[5.614, 7.744, 0.0], [-11.227, 7.744, 0.0], [0.0, 0.0, 53.76]], "symbols": "Si Si N N N N N Si Si Si Si N N N N N N Si Si Si Si N N N N N Si Si Si Si N N N N N Si Si Si Si N N N N N N Si Si Si Si N N N N N Si Si Si Si N N N N N Si Si Si Si N N N N N N Si Si Si Si N N N N N Si Si Si Si N N N N N Si Si Si Si N N N N N N Si Si Si Si N N N N N Si Si Si Si N N N N N Si Si Si Si N N N N N N Si Si Si Si N N N N N Si Si Si Si N N N N N Si Si Si Si N N N N N N Si Si Si Si N N N N N Si Si Si Si N N N N N Si Si Si Si N N N N N N Si Si Si Si N N N N N Si Si Si Si N N N N N Si Si Si Si N N N N N N Si Si Si Si N N N N N Si Si Si Si N N N N N Si Si Si Si N N N N N N Si Si Si Si N N N N N Si Si Ba P Cl Ba Ba P Cl Ba Ba P Cl Ba Ba P Cl Ba Ba P Cl Ba Ba P Cl Ba Ba P Cl Ba Ba P Cl Ba Ba P Cl Ba Ba P Cl Ba Ba P Cl Ba Ba P Cl Ba Ba P Cl Ba Ba P Cl Ba Ba P Cl Ba Ba P Cl Ba Ba P Cl Ba Ba P Cl Ba Ba P Cl Ba Ba P Cl Ba Ba P Cl Ba", "substrate_atoms": 252, "positions_from_the_learned_potential_A": [[-0.04, 8.5, 6.58], [-2.97, 10.08, 7.2], [-4.02, 8.8, 6.72], [-1.34, 9.38, 7.05], [-3.43, 11.58, 6.85], [-5.53, 14.63, 7.07], [-8.28, 6.31, 7.42], [-9.55, 7.31, 7.68], [-6.77, 6.42, 8.19], [-1.21, 9.33, 8.87], [-2.96, 12.46, 8.17], [-6.88, 4.86, 8.86], [-2.72, 10.05, 9.02], [-9.64, 7.73, 9.35], [-6.77, 7.7, 9.36], [-5.45, 10.17, 9.36], [-4.15, 12.72, 9.48], [-5.64, 4.11, 9.79], [-4.01, 9.36, 9.88], [-4.0, 14.16, 10.43], [-6.79, 7.4, 11.03], [-5.39, 14.25, 11.45], [-8.21, 6.5, 11.43], [-0.32, 11.62, 11.53], [-4.08, 9.43, 11.6], [-1.28, 8.9, 11.91], [-0.0, 10.05, 12.18], [-5.61, 5.22, 12.56], [-2.81, 9.09, 12.73], [-8.42, 6.17, 13.11], [-4.08, 12.77, 13.38], [-6.89, 5.56, 13.69], [-8.74, 7.74, 13.76], [-5.4, 10.41, 13.86], [-2.59, 10.37, 13.88], [-3.97, 11.3, 14.3], [-1.17, 10.3, 14.88], [-6.78, 5.5, 15.42], [-2.81, 7.97, 15.45], [-1.28, 8.77, 15.69], [-8.2, 6.32, 15.98], [-3.97, 11.62, 16.0], [-1.16, 11.62, 16.0], [-5.4, 14.07, 16.02], [-4.08, 8.77, 16.3], [-0.0, 7.97, 16.55], [-3.97, 13.24, 16.57], [-3.97, 10.3, 17.12], [-1.17, 11.3, 17.7], [-5.4, 10.37, 18.11], [-2.59, 10.41, 18.13], [-0.32, 7.74, 18.23], [-4.08, 13.3, 18.31], [-6.89, 5.03, 18.61], [-5.61, 6.17, 18.88], [-0.0, 9.09, 19.27], [-2.81, 12.97, 19.43], [-2.81, 10.05, 19.82], [-4.08, 8.9, 20.09], [-1.26, 9.48, 20.4], [-3.09, 11.63, 20.51], [-5.38, 14.25, 20.56], [-8.18, 6.5, 20.57], [-9.58, 7.41, 20.97], [-6.78, 6.45, 21.58], [-1.18, 9.4, 22.12], [-2.78, 11.86, 22.22], [-6.92, 5.02, 22.58], [-2.58, 10.21, 22.74], [-3.97, 7.77, 22.69], [-1.21, 7.75, 22.6], [-5.38, 10.23, 22.66], [-4.06, 12.59, 23.16], [-5.7, 4.74, 23.85], [-4.01, 9.39, 23.27], [-4.05, 14.17, 23.86], [-6.74, 7.37, 24.31], [-5.37, 14.29, 24.86], [-8.3, 6.78, 24.91], [-0.54, 11.52, 25.18], [-4.12, 9.41, 25.05], [-1.2, 8.81, 25.18], [-0.11, 10.0, 24.71], [-2.81, 8.48, 25.82], [-5.66, 8.5, 6.58], [-8.59, 10.08, 7.2], [-9.63, 8.8, 6.72], [-6.95, 9.38, 7.05], [2.19, 3.83, 6.85], [0.08, 6.88, 7.07], [2.95, 6.31, 7.42], [1.68, 7.31, 7.68], [4.45, 6.42, 8.19], [-6.82, 9.33, 8.87], [2.66, 4.72, 8.17], [-6.88, 12.6, 8.86], [-8.33, 10.05, 9.02], [1.59, 7.73, 9.35], [4.46, 7.7, 9.36], [0.17, 2.43, 9.36], [1.47, 4.97, 9.48], [-5.64, 11.85, 9.79], [-9.63, 9.36, 9.88], [1.62, 6.41, 10.43], [4.44, 7.4, 11.03], [0.22, 6.51, 11.45], [3.02, 6.5, 11.43], [-5.93, 11.62, 11.53], [-9.7, 9.43, 11.6], [-6.89, 8.9, 11.91], [-5.61, 10.05, 12.18], [-5.61, 12.97, 12.56], [-8.42, 9.09, 12.73], [2.81, 6.17, 13.11], [1.53, 5.03, 13.38], [-6.89, 13.3, 13.69], [2.49, 7.74, 13.76], [0.22, 2.66, 13.86], [-8.2, 10.37, 13.88], [1.64, 3.56, 14.3], [-6.78, 10.3, 14.88], [-6.78, 13.24, 15.42], [-8.42, 7.97, 15.45], [-6.89, 8.77, 15.69], [3.02, 6.32, 15.98], [1.64, 3.87, 16.0], [-6.78, 11.62, 16.0], [0.22, 6.32, 16.02], [-9.7, 8.77, 16.3], [-5.61, 7.97, 16.55], [1.64, 5.5, 16.57], [1.64, 2.56, 17.12], [-6.78, 11.3, 17.7], [0.22, 2.63, 18.11], [-8.2, 10.41, 18.13], [-5.93, 7.74, 18.23], [1.53, 5.56, 18.31], [-6.89, 12.77, 18.61], [-5.61, 13.92, 18.88], [-5.61, 9.09, 19.27], [2.81, 5.22, 19.43], [-8.42, 10.05, 19.82], [-9.7, 8.9, 20.09], [-6.89, 9.45, 20.37], [2.46, 3.87, 20.48], [0.23, 6.49, 20.56], [3.04, 6.5, 20.56], [1.65, 7.41, 20.94], [4.45, 6.4, 21.56], [-6.76, 9.41, 22.09], [2.79, 4.09, 22.16], [-6.9, 12.64, 22.41], [-8.22, 10.18, 22.66], [-9.56, 7.69, 22.66], [-6.78, 7.79, 22.66], [0.11, 2.3, 23.05], [1.59, 4.85, 23.16], [-5.66, 11.82, 23.35], [-9.57, 9.31, 23.21], [1.66, 6.47, 23.76], [4.5, 7.32, 24.33], [0.11, 6.31, 24.53], [2.93, 6.76, 24.86], [-6.15, 11.52, 24.92], [-9.68, 9.37, 25.0], [-6.86, 8.72, 25.43], [-5.74, 10.1, 25.71], [-8.52, 8.33, 25.67], [-0.04, 0.75, 6.58], [-2.97, 2.34, 7.2], [1.6, 8.8, 6.72], [-1.34, 1.63, 7.05], [-3.43, 3.83, 6.85], [-5.53, 6.88, 7.07], [-2.66, 6.31, 7.42], [-3.93, 7.31, 7.68], [-1.16, 6.42, 8.19], [-1.21, 1.58, 8.87], [-2.96, 4.72, 8.17], [-1.27, 4.86, 8.86], [-2.72, 2.3, 9.02], [-4.03, 7.73, 9.35], [-1.15, 7.7, 9.36], [0.17, 10.17, 9.36], [-4.15, 4.97, 9.48], [-0.03, 4.11, 9.79], [1.6, 9.36, 9.88], [-4.0, 6.41, 10.43], [-1.17, 7.4, 11.03], [-5.39, 6.51, 11.45], [-2.6, 6.5, 11.43], [-0.32, 3.87, 11.53], [1.53, 9.43, 11.6], [-1.28, 1.16, 11.91], [-0.0, 2.3, 12.18], [-0.0, 5.22, 12.56], [2.81, 9.09, 12.73], [-2.81, 6.17, 13.11], [-4.08, 5.03, 13.38], [-1.28, 5.56, 13.69], [-3.12, 7.74, 13.76], [0.22, 10.41, 13.86], [-2.59, 2.63, 13.88], [-3.97, 3.56, 14.3], [-1.17, 2.56, 14.88], [-1.17, 5.5, 15.42], [2.81, 7.97, 15.45], [-1.28, 1.03, 15.69], [-2.59, 6.32, 15.98], [-3.97, 3.87, 16.0], [-1.16, 3.87, 16.0], [-5.4, 6.32, 16.02], [1.53, 8.77, 16.3], [-0.0, 0.22, 16.55], [-3.97, 5.5, 16.57], [1.64, 10.3, 17.12], [-1.17, 3.56, 17.7], [0.22, 10.37, 18.11], [-2.59, 2.66, 18.13], [5.3, 7.74, 18.23], [-4.08, 5.56, 18.31], [-1.28, 5.03, 18.61], [-0.0, 6.17, 18.88], [-0.0, 1.35, 19.27], [-2.81, 5.22, 19.43], [-2.81, 2.3, 19.82], [1.53, 8.9, 20.09], [-1.25, 1.72, 20.41], [-3.12, 3.88, 20.51], [-5.39, 6.52, 20.58], [-2.59, 6.5, 20.57], [-3.97, 7.43, 21.0], [-1.18, 6.41, 21.55], [-1.17, 1.61, 22.13], [-2.83, 4.11, 22.22], [-1.32, 4.96, 22.52], [-2.59, 2.45, 22.67], [1.67, 7.72, 22.61], [4.43, 7.71, 22.65], [0.16, 10.08, 22.95], [-4.04, 4.9, 23.19], [-0.1, 4.66, 23.76], [1.68, 9.32, 23.2], [-3.93, 6.49, 23.87], [-1.17, 7.37, 24.25], [-5.47, 6.34, 24.66], [-2.68, 6.87, 24.98], [-0.34, 3.82, 25.22], [1.51, 9.31, 24.95], [-1.31, 1.03, 25.33], [-0.17, 2.21, 24.86], [2.65, 8.29, 25.79], [-9.02, 10.66, 47.18], [-0.83, 2.52, 47.08], [1.9, 6.29, 47.1], [-5.84, 14.89, 47.04], [-1.0, 2.33, 43.98], [-6.0, 14.73, 43.92], [-8.82, 10.85, 43.94], [-5.39, 11.64, 43.82], [-6.14, 14.58, 40.74], [1.95, 6.32, 40.65], [-0.86, 2.44, 40.65], [-8.67, 10.96, 40.56], [1.77, 6.14, 37.48], [-8.85, 10.78, 37.39], [-6.04, 14.66, 37.39], [-8.24, 7.68, 37.3], [-9.02, 10.61, 34.23], [-0.93, 2.35, 34.13], [1.88, 6.22, 34.13], [-5.93, 14.73, 34.04], [-1.23, 2.16, 30.77], [-6.03, 14.57, 30.78], [-8.3, 10.8, 31.27], [-5.26, 11.5, 30.62], [-6.11, 14.22, 27.53], [2.2, 7.59, 27.78], [0.73, 3.75, 28.7], [2.6, 4.16, 26.02], [-5.27, 8.08, 47.18], [-8.31, 7.68, 47.08], [-5.58, 11.46, 47.1], [-2.09, 12.31, 47.04], [-8.48, 7.49, 43.98], [-2.26, 12.15, 43.92], [-5.08, 8.27, 43.94], [-1.65, 9.06, 43.82], [-2.4, 12.0, 40.74], [-5.54, 11.48, 40.65], [-8.34, 7.61, 40.65], [-4.93, 8.38, 40.56], [-5.71, 11.3, 37.48], [-5.11, 8.2, 37.39], [-2.3, 12.07, 37.39], [-4.5, 5.1, 37.3], [-5.28, 8.03, 34.23], [-8.42, 7.51, 34.13], [-5.61, 11.38, 34.13], [-2.19, 12.15, 34.04], [-8.54, 7.5, 31.01], [-2.09, 12.24, 30.29], [-5.16, 8.12, 31.02], [-1.88, 9.02, 30.89], [-3.04, 11.88, 26.28], [-5.94, 10.62, 27.82], [-8.95, 8.08, 27.72], [-5.54, 7.37, 27.78], [-1.53, 5.5, 47.18], [-4.57, 5.1, 47.08], [-1.84, 8.88, 47.1], [1.65, 9.73, 47.04], [-4.74, 4.91, 43.98], [1.48, 9.57, 43.92], [-1.33, 5.69, 43.94], [2.09, 6.48, 43.82], [1.34, 9.41, 40.74], [-1.8, 8.9, 40.65], [-4.6, 5.03, 40.65], [-1.19, 5.8, 40.56], [-1.97, 8.72, 37.48], [-1.36, 5.62, 37.39], [1.45, 9.49, 37.39], [-0.75, 2.52, 37.3], [-1.54, 5.44, 34.23], [-4.67, 4.93, 34.13], [-1.86, 8.8, 34.13], [1.55, 9.57, 34.04], [-4.7, 4.82, 31.07], [1.18, 9.43, 31.0], [-1.35, 5.78, 31.06], [1.99, 6.33, 30.62], [0.32, 10.01, 27.95], [-2.67, 8.58, 27.95], [-3.72, 4.84, 28.1], [-0.96, 5.72, 27.12]], "relaxed_positions_A": [[-0.04, 8.5, 6.58], [-2.97, 10.08, 7.2], [-4.02, 8.8, 6.72], [-1.34, 9.38, 7.05], [-3.43, 11.58, 6.85], [-5.53, 14.63, 7.07], [-8.28, 6.31, 7.42], [-9.55, 7.31, 7.68], [-6.77, 6.42, 8.19], [-1.21, 9.33, 8.87], [-2.96, 12.46, 8.17], [-6.88, 4.86, 8.86], [-2.72, 10.05, 9.02], [-9.64, 7.73, 9.35], [-6.77, 7.7, 9.36], [-5.45, 10.17, 9.36], [-4.15, 12.72, 9.48], [-5.64, 4.11, 9.79], [-4.01, 9.36, 9.88], [-4.0, 14.16, 10.43], [-6.79, 7.4, 11.03], [-5.39, 14.25, 11.45], [-8.21, 6.5, 11.43], [-0.32, 11.62, 11.53], [-4.08, 9.43, 11.6], [-1.28, 8.9, 11.91], [-0.0, 10.05, 12.18], [-5.61, 5.22, 12.56], [-2.81, 9.09, 12.73], [-8.42, 6.17, 13.11], [-4.08, 12.77, 13.38], [-6.89, 5.56, 13.69], [-8.74, 7.74, 13.76], [-5.4, 10.41, 13.86], [-2.59, 10.37, 13.88], [-3.97, 11.3, 14.3], [-1.17, 10.3, 14.88], [-6.78, 5.5, 15.42], [-2.81, 7.97, 15.45], [-1.28, 8.77, 15.69], [-8.2, 6.32, 15.98], [-3.97, 11.62, 16.0], [-1.16, 11.62, 16.0], [-5.4, 14.07, 16.02], [-4.08, 8.77, 16.3], [-0.0, 7.97, 16.55], [-3.97, 13.24, 16.57], [-3.97, 10.3, 17.12], [-1.17, 11.3, 17.7], [-5.4, 10.37, 18.11], [-2.59, 10.41, 18.13], [-0.32, 7.74, 18.23], [-4.08, 13.3, 18.31], [-6.89, 5.03, 18.61], [-5.61, 6.17, 18.88], [-0.0, 9.09, 19.27], [-2.81, 12.97, 19.43], [-2.81, 10.05, 19.82], [-4.08, 8.9, 20.09], [-1.25, 9.47, 20.4], [-3.07, 11.63, 20.51], [-5.38, 14.25, 20.56], [-8.19, 6.5, 20.57], [-9.58, 7.41, 20.99], [-6.79, 6.45, 21.59], [-1.18, 9.39, 22.13], [-2.79, 11.86, 22.23], [-6.93, 5.02, 22.59], [-2.59, 10.2, 22.73], [-3.98, 7.77, 22.7], [-1.21, 7.75, 22.6], [-5.38, 10.23, 22.66], [-4.08, 12.59, 23.14], [-5.71, 4.74, 23.87], [-4.02, 9.4, 23.28], [-4.05, 14.16, 23.89], [-6.74, 7.38, 24.34], [-5.38, 14.28, 24.88], [-8.3, 6.79, 24.94], [-0.53, 11.52, 25.21], [-4.13, 9.39, 25.06], [-1.19, 8.81, 25.21], [-0.1, 10.0, 24.73], [-2.81, 8.49, 25.83], [-5.66, 8.5, 6.58], [-8.59, 10.08, 7.2], [-9.63, 8.8, 6.72], [-6.95, 9.38, 7.05], [2.19, 3.83, 6.85], [0.08, 6.88, 7.07], [2.95, 6.31, 7.42], [1.68, 7.31, 7.68], [4.45, 6.42, 8.19], [-6.82, 9.33, 8.87], [2.66, 4.72, 8.17], [-6.88, 12.6, 8.86], [-8.33, 10.05, 9.02], [1.59, 7.73, 9.35], [4.46, 7.7, 9.36], [0.17, 2.43, 9.36], [1.47, 4.97, 9.48], [-5.64, 11.85, 9.79], [-9.63, 9.36, 9.88], [1.62, 6.41, 10.43], [4.44, 7.4, 11.03], [0.22, 6.51, 11.45], [3.02, 6.5, 11.43], [-5.93, 11.62, 11.53], [-9.7, 9.43, 11.6], [-6.89, 8.9, 11.91], [-5.61, 10.05, 12.18], [-5.61, 12.97, 12.56], [-8.42, 9.09, 12.73], [2.81, 6.17, 13.11], [1.53, 5.03, 13.38], [-6.89, 13.3, 13.69], [2.49, 7.74, 13.76], [0.22, 2.66, 13.86], [-8.2, 10.37, 13.88], [1.64, 3.56, 14.3], [-6.78, 10.3, 14.88], [-6.78, 13.24, 15.42], [-8.42, 7.97, 15.45], [-6.89, 8.77, 15.69], [3.02, 6.32, 15.98], [1.64, 3.87, 16.0], [-6.78, 11.62, 16.0], [0.22, 6.32, 16.02], [-9.7, 8.77, 16.3], [-5.61, 7.97, 16.55], [1.64, 5.5, 16.57], [1.64, 2.56, 17.12], [-6.78, 11.3, 17.7], [0.22, 2.63, 18.11], [-8.2, 10.41, 18.13], [-5.93, 7.74, 18.23], [1.53, 5.56, 18.31], [-6.89, 12.77, 18.61], [-5.61, 13.92, 18.88], [-5.61, 9.09, 19.27], [2.81, 5.22, 19.43], [-8.42, 10.05, 19.82], [-9.7, 8.9, 20.09], [-6.89, 9.44, 20.37], [2.47, 3.88, 20.47], [0.22, 6.5, 20.56], [3.04, 6.5, 20.55], [1.64, 7.41, 20.95], [4.45, 6.4, 21.56], [-6.76, 9.41, 22.1], [2.78, 4.09, 22.16], [-6.91, 12.64, 22.41], [-8.23, 10.18, 22.65], [-9.56, 7.68, 22.67], [-6.78, 7.79, 22.67], [0.11, 2.3, 23.05], [1.58, 4.86, 23.15], [-5.67, 11.83, 23.35], [-9.57, 9.3, 23.22], [1.66, 6.47, 23.77], [4.5, 7.32, 24.35], [0.12, 6.31, 24.53], [2.93, 6.76, 24.86], [-6.18, 11.52, 24.92], [-9.67, 9.38, 25.0], [-6.86, 8.74, 25.44], [-5.74, 10.12, 25.72], [-8.52, 8.34, 25.69], [-0.04, 0.75, 6.58], [-2.97, 2.34, 7.2], [1.6, 8.8, 6.72], [-1.34, 1.63, 7.05], [-3.43, 3.83, 6.85], [-5.53, 6.88, 7.07], [-2.66, 6.31, 7.42], [-3.93, 7.31, 7.68], [-1.16, 6.42, 8.19], [-1.21, 1.58, 8.87], [-2.96, 4.72, 8.17], [-1.27, 4.86, 8.86], [-2.72, 2.3, 9.02], [-4.03, 7.73, 9.35], [-1.15, 7.7, 9.36], [0.17, 10.17, 9.36], [-4.15, 4.97, 9.48], [-0.03, 4.11, 9.79], [1.6, 9.36, 9.88], [-4.0, 6.41, 10.43], [-1.17, 7.4, 11.03], [-5.39, 6.51, 11.45], [-2.6, 6.5, 11.43], [-0.32, 3.87, 11.53], [1.53, 9.43, 11.6], [-1.28, 1.16, 11.91], [-0.0, 2.3, 12.18], [-0.0, 5.22, 12.56], [2.81, 9.09, 12.73], [-2.81, 6.17, 13.11], [-4.08, 5.03, 13.38], [-1.28, 5.56, 13.69], [-3.12, 7.74, 13.76], [0.22, 10.41, 13.86], [-2.59, 2.63, 13.88], [-3.97, 3.56, 14.3], [-1.17, 2.56, 14.88], [-1.17, 5.5, 15.42], [2.81, 7.97, 15.45], [-1.28, 1.03, 15.69], [-2.59, 6.32, 15.98], [-3.97, 3.87, 16.0], [-1.16, 3.87, 16.0], [-5.4, 6.32, 16.02], [1.53, 8.77, 16.3], [-0.0, 0.22, 16.55], [-3.97, 5.5, 16.57], [1.64, 10.3, 17.12], [-1.17, 3.56, 17.7], [0.22, 10.37, 18.11], [-2.59, 2.66, 18.13], [5.3, 7.74, 18.23], [-4.08, 5.56, 18.31], [-1.28, 5.03, 18.61], [-0.0, 6.17, 18.88], [-0.0, 1.35, 19.27], [-2.81, 5.22, 19.43], [-2.81, 2.3, 19.82], [1.53, 8.9, 20.09], [-1.25, 1.72, 20.41], [-3.11, 3.88, 20.5], [-5.4, 6.52, 20.58], [-2.6, 6.5, 20.57], [-3.98, 7.43, 21.01], [-1.19, 6.41, 21.56], [-1.17, 1.61, 22.14], [-2.84, 4.11, 22.23], [-1.32, 4.96, 22.53], [-2.59, 2.45, 22.67], [1.67, 7.72, 22.61], [4.43, 7.71, 22.65], [0.16, 10.07, 22.96], [-4.05, 4.91, 23.19], [-0.1, 4.66, 23.77], [1.69, 9.32, 23.21], [-3.93, 6.49, 23.88], [-1.17, 7.37, 24.26], [-5.47, 6.35, 24.66], [-2.68, 6.88, 24.98], [-0.34, 3.82, 25.23], [1.52, 9.3, 24.95], [-1.3, 1.03, 25.34], [-0.17, 2.22, 24.87], [2.66, 8.29, 25.81], [-9.06, 10.68, 47.17], [-0.88, 2.54, 47.07], [1.85, 6.32, 47.09], [-5.88, 14.92, 47.02], [-1.05, 2.35, 43.97], [-6.05, 14.75, 43.91], [-8.87, 10.88, 43.93], [-5.44, 11.66, 43.81], [-6.19, 14.6, 40.73], [1.9, 6.34, 40.64], [-0.91, 2.47, 40.64], [-8.72, 10.98, 40.54], [1.72, 6.16, 37.47], [-8.9, 10.81, 37.38], [-6.09, 14.68, 37.38], [-8.29, 7.71, 37.29], [-9.07, 10.63, 34.21], [-0.98, 2.37, 34.12], [1.83, 6.24, 34.12], [-5.98, 14.76, 34.03], [-1.27, 2.17, 30.79], [-6.05, 14.58, 30.8], [-8.34, 10.82, 31.25], [-5.31, 11.52, 30.68], [-6.07, 14.22, 27.59], [2.2, 7.57, 27.79], [0.69, 3.72, 28.7], [2.61, 4.19, 26.09], [-5.32, 8.1, 47.17], [-8.36, 7.7, 47.07], [-5.63, 11.48, 47.09], [-2.14, 12.34, 47.02], [-8.53, 7.51, 43.97], [-2.31, 12.17, 43.91], [-5.12, 8.29, 43.93], [-1.7, 9.08, 43.81], [-2.45, 12.02, 40.73], [-5.59, 11.5, 40.64], [-8.39, 7.63, 40.64], [-4.97, 8.4, 40.54], [-5.76, 11.32, 37.47], [-5.15, 8.22, 37.38], [-2.34, 12.1, 37.38], [-4.54, 5.13, 37.29], [-5.33, 8.05, 34.21], [-8.46, 7.53, 34.12], [-5.65, 11.4, 34.12], [-2.24, 12.17, 34.03], [-8.57, 7.55, 30.98], [-2.11, 12.3, 29.92], [-5.17, 8.14, 31.02], [-1.91, 9.03, 30.89], [-2.99, 11.84, 26.64], [-5.94, 10.65, 27.83], [-8.97, 8.19, 27.75], [-5.57, 7.38, 27.81], [-1.58, 5.52, 47.17], [-4.62, 5.12, 47.07], [-1.89, 8.9, 47.09], [1.6, 9.75, 47.02], [-4.79, 4.93, 43.97], [1.43, 9.59, 43.91], [-1.38, 5.71, 43.93], [2.05, 6.5, 43.81], [1.29, 9.44, 40.73], [-1.84, 8.92, 40.64], [-4.65, 5.05, 40.64], [-1.23, 5.82, 40.54], [-2.02, 8.74, 37.47], [-1.41, 5.64, 37.38], [1.4, 9.52, 37.38], [-0.8, 2.54, 37.29], [-1.59, 5.47, 34.21], [-4.72, 4.95, 34.12], [-1.91, 8.82, 34.12], [1.5, 9.59, 34.03], [-4.72, 4.84, 31.03], [1.13, 9.44, 30.99], [-1.41, 5.79, 31.01], [1.96, 6.31, 30.65], [0.31, 10.01, 27.93], [-2.69, 8.57, 27.95], [-3.72, 4.84, 28.06], [-0.97, 5.73, 27.15]], "largest_force_eV_per_A": 0.064}, "notes_on_the_results": {"warnings": ["Alone, the slab of Si₃N₄ has states deep in its gap, as a face that isn't fully reconstructed does. Its bare levels, the dipole and the work may therefore be far from a real surface's, and so may the line-up where the crystals hardly bond.", "The joined cell has rearranged, moving an atom of Cl in Ba₂PCl by 2.5 Å, and another search could end elsewhere."]}, "run_times": ["structure search with the learned potential PET-MAD and D3 (336 atoms): 1,635 s on 16 vCPUs (AMD EPYC).", "r²SCAN+rVV10 potentials and edges of a bulk crystal in our DFT code, 2 runs (4 to 28 atoms): 6 to 8 s each on 16 vCPUs (AMD EPYC).", "HSE06 band edges of a bulk crystal in our DFT code, 2 runs (4 to 28 atoms): 12 to 13 s each on 16 vCPUs (AMD EPYC, Intel Xeon).", "r²SCAN+rVV10 relaxation of a slab in our DFT code, 5 runs (84 to 336 atoms): 105 to 3,158 s each on 16 vCPUs (Intel Xeon).", "r²SCAN+rVV10 single point of a slab in our DFT code, 5 runs (84 to 336 atoms): 63 to 608 s each on 16 vCPUs (Intel Xeon)."]}